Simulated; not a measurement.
{"title": "Cu dissolved in Ta₅N₆", "series": ["Cu in conducting nitrides, between the sites", "Cu in conducting nitrides, on a metal's site", "Cu in conducting nitrides, on a non-metal's site", "Guests in Ta₅N₆, between the sites", "Guests in Ta₅N₆, on the N site", "Guests in Ta₅N₆, on the Ta site"], "method": "Plane-wave PAW DFT in our DFT code, in a neutral periodic cell of the ideal crystal, of fixed size, at 0 K, with no zero-point energy or spin–orbit coupling. The learned potentials PET-MAD-S 1.6 and PET-OMat-S 1.0 proposed starting structures, and give none of the values. r²SCAN relaxed them with quicker settings: a 2×2×1 k-mesh, a smearing of 0.2 eV, coarser grids, larger cores for a host's late metals, and plane waves that fade out around 390 eV. r²SCAN's energies are single points at those structures, on a 7×7×3 mesh (interpolated from a coarser one) with that cutoff at 510 eV and a search for lower electronic and magnetic states, and are extrapolated from a smearing of 0.1 eV to none. PBEsol, RPBE and optB86b-vdW gave single points on the coarse mesh, with spin only where r²SCAN has moments and with those structures stretched to each one's own lattice, and take r²SCAN's correction for the mesh. Tantalum has 13 valence electrons.", "definitions": "A solution energy is that of putting one guest atom in the crystal, and is positive where that costs energy. The guest comes from face-centred cubic Cu. A removed host atom joins its own pure element (body-centred cubic Ta; N₂ gas), so energies for different sites aren't for one equilibrium. A relaxation volume is by how much the defect would swell the crystal at a fixed shape (which the bulk modulus also assumes), from the cell's pressure. The strain energy is roughly what that swelling would take off the solution energy, and hasn't been taken off.", "known_errors": "These solution energies haven't been checked against measurements. In tests, a final mesh 1.6 times as dense moved 9 solution energies by 0.03 eV on average (0.9% of their size, and 0.06 eV at most). Cells of twice the size moved 15 solution energies by 0.05 eV on average (1.4% of their size, and 0.19 eV at most). VASP in our DFT code's place moved 9 solution energies by 0.01 eV on average (0.3% of their size, and 0.03 eV at most).", "host": {"name": "Ta₅N₆", "structure": "Nb₅N₆ type, with ordered metal vacancies", "space_group": "P6_3/mcm (193)", "r²SCAN lattice constants, Å": [5.186, 5.186, 10.42], "r²SCAN bulk modulus, GPa": 306, "supercell": "176 sites, at least 10.37 Å from their images", "formation energy, eV per atom": {"r²SCAN": -1.3, "PBEsol": -1.31, "RPBE": -0.93, "optB86b-vdW": -1.3}, "r²SCAN mean Bader charges, e": {"Ta": 2.05, "N": -1.71}}, "sites": {"on the Ta site": {"solution energy, eV": {"against pure Ta": {"r²SCAN": 1.63, "PBEsol": 2.29, "RPBE": 1.73, "optB86b-vdW": 2.08}}, "agreement": "r²SCAN, PBEsol, RPBE and optB86b-vdW put it from 1.63 to 2.29 eV, a spread of 40% of r²SCAN's value.", "in r²SCAN": {"guest's nearest atoms' distances, Å": {"N": [2.18, 2.18, 2.18, 2.18, 2.19, 2.19], "Ta": [2.79, 2.79, 2.8]}, "guest's Bader charge, e": 0.79, "guest's Bader volume, Å³": 9.0, "guest's moment, μB": 0.0, "relaxation volume, Å³": -0.7, "those distances in the perfect crystal, Å": {"N": [2.13, 2.13, 2.13, 2.13, 2.13, 2.13]}, "guest's distance from the site, Å": 0.0, "largest move of a host atom, Å": 0.2, "strain energy of the fixed cell, eV": 0.0, "atoms around the guest (x y z from it, Å)": "N -0.82 -1.53 1.32; N -1.74 0.05 -1.32; N -0.91 1.48 1.32; N 0.83 -1.53 -1.32; N 1.74 0.05 1.32; N 0.92 1.48 -1.32; Ta 0.00 -2.79 0.00; Ta -2.42 1.40 0.00; Ta 2.42 1.40 0.00; Ta -1.74 -0.05 2.60; Ta 0.92 -1.48 2.60; Ta -0.92 -1.48 -2.60; Ta 0.83 1.54 2.60; Ta -0.83 1.54 -2.61; Ta 1.75 -0.05 -2.60", "each Wyckoff site's energy over the lowest, with the quicker settings, eV": [["4d", 0.0], ["6g", 1.85]]}}, "on the N site": {"solution energy, eV": {"against pure N": {"r²SCAN": 3.62, "PBEsol": 3.74, "RPBE": 3.15, "optB86b-vdW": 3.68}}, "agreement": "r²SCAN, PBEsol, RPBE and optB86b-vdW put it from 3.15 to 3.74 eV, a spread of 16% of r²SCAN's value.", "in r²SCAN": {"guest's nearest atoms' distances, Å": {"N": [2.16, 2.16, 2.44, 2.45], "Ta": [2.58, 2.59, 2.63, 2.63]}, "guest's Bader charge, e": 0.06, "guest's Bader volume, Å³": 11.2, "guest's moment, μB": 0.0, "relaxation volume, Å³": 3.1, "those distances in the perfect crystal, Å": {"Ta": [2.13, 2.13, 2.18, 2.18, 2.19], "N": [2.68]}, "guest's distance from the site, Å": 1.5, "largest move of a host atom, Å": 0.16, "strain energy of the fixed cell, eV": 0.0, "atoms around the guest (x y z from it, Å)": "N -1.35 1.54 0.68; N -1.35 -1.55 0.68; N 0.44 1.55 -1.84; N 0.44 -1.55 -1.84; Ta 2.14 -1.38 -0.45; Ta 2.14 1.38 -0.46; Ta 0.39 1.51 2.11; Ta 0.39 -1.52 2.12; N -2.22 0.00 -1.83; Ta -2.13 0.00 2.06; Ta -0.41 3.03 -0.57; Ta -0.41 -3.04 -0.57; N 1.24 2.97 0.72; N 1.24 -2.97 0.73; Ta 1.24 0.00 -3.19; Ta -3.07 -1.53 -0.58; Ta -3.08 1.53 -0.58; N 2.97 0.00 -1.86"}}, "added, as an interstitial": {"solution energy, eV": {"r²SCAN": 2.71, "PBEsol": 2.65, "RPBE": 2.95, "optB86b-vdW": 2.61}, "agreement": "r²SCAN, PBEsol, RPBE and optB86b-vdW put it from 2.61 to 2.95 eV, a spread of 13% of r²SCAN's value.", "in r²SCAN": {"form": "The guest lies off the sites, 2.17 Å from the nearest.", "guest's nearest atoms' distances, Å": {"N": [2.18, 2.19, 2.19, 2.2, 2.2, 2.2]}, "guest's Bader charge, e": 0.77, "guest's Bader volume, Å³": 8.9, "guest's moment, μB": 0.0, "relaxation volume, Å³": 4.8, "atoms around the guest (x y z from it, Å)": "N 0.89 1.54 -1.27; N -0.89 -1.55 1.27; N -0.89 1.55 1.27; N -1.79 -0.01 -1.27; N 1.79 0.00 1.27; N 0.89 -1.56 -1.27; Ta -0.01 3.05 0.00; Ta 2.65 1.52 0.00; Ta -2.65 -1.53 0.00; Ta 0.00 -3.06 0.00; Ta -0.85 1.44 -2.63; Ta 1.68 -0.02 -2.63; Ta -2.71 1.56 0.00; Ta -1.68 0.01 2.64; Ta 0.85 -1.45 2.64; Ta 2.71 -1.57 0.00; Ta 0.85 1.47 2.64; Ta -0.85 -1.48 -2.63", "strain energy of the fixed cell, eV": 0.01}}}, "notes_on_the_results": {"doubts": ["In r²SCAN this ideal crystal would gain by forming vacancies at any chemical potentials, so a real one probably differs from it, and nothing is given for an equilibrium."]}, "run_times": ["r²SCAN relaxation of the perfect supercell, in our DFT code (176 atoms): 78 s on 16 vCPUs (AMD EPYC).", "r²SCAN single points at the full cutoff, on the fine mesh with a search for lower electronic states, and on the coarse mesh, in our DFT code, 9 runs (176 to 177 atoms): 510 to 936 s each on 32 vCPUs (AMD EPYC, Intel Xeon).", "single points in PBEsol, RPBE, optB86b-vdW, in our DFT code, 4 runs (176 to 177 atoms): 136 to 1,028 s each on 8 vCPUs (AMD EPYC, Intel Xeon).", "relaxations of a reference crystal or molecule in each functional, in our DFT code, 8 runs (1 to 22 atoms): 5 to 45 s each on 8 vCPUs (AMD EPYC).", "a search for single sites' forms with the learned potential PET-MAD-S 1.6, which only proposes structures, 2 runs (176 atoms): 125 to 212 s each on 4 vCPUs (Intel Xeon).", "r²SCAN relaxations of one site, in our DFT code, 2 runs (176 atoms): 179 to 238 s each on 8 vCPUs (AMD EPYC).", "a search for forms and paths with the learned potential PET-MAD-S 1.6, which only proposes structures (177 atoms): 4,495 s on 8 vCPUs (AMD EPYC).", "a stretch of the search for the lowest path, which is many r²SCAN relaxations and elastic bands, in our DFT code, 14 runs (177 atoms): 536 to 6,754 s each on 16 vCPUs (AMD EPYC, Intel Xeon).", "a search for forms and paths with the learned potential PET-OMat-S 1.0, which only proposes structures (177 atoms): 5,016 s on 8 vCPUs (AMD EPYC).", "single points in HSE06, in our DFT code (177 atoms): 7,409 s on 16 vCPUs (Intel Xeon)."]}